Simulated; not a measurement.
{"property": "energy of slip along a plane", "host": "InSb", "host_structure": "zinc-blende", "slip": "slip by 1/2[1 1 0] on (0 0 1)", "series": ["The slip by 1/2[1 1 0] on (0 0 1) in zinc-blende crystals", "Slip in zinc-blende InSb"], "definition": "It's the generalised stacking-fault energy: the excess over the perfect crystal, for each unit of area, as the crystal above a plane slips on that below. Its highest value is the unstable fault energy, and isn't a dislocation's Peierls barrier. On the straight path the atoms and the cell relax only along the normal. Its second half mirrors its first. No atom relaxes along the vector, and the plane keeps its smallest cell, so a lower route may exist. Where the plane has unlike gaps between its layers of atoms, the curve is for one of them, which the structure shows.", "method": "r²SCAN, with plane waves and PAW, in a leaning periodic cell of 14 atoms with no vacuum, and one slip plane in its 23 Å. The learned potential PET-MAD mapped 187 shifts, up to 1.6 Å to either side of the straight path. It found no route over 4% lower, and r²SCAN's top fell by under 2% when it was shaken and freed sideways. The plane waves faded out smoothly about a cutoff of 360 eV, with Gaussian smearing of 0.05 eV, and energies are taken to zero width. It was relaxed on 6×6×1 k-points, and its energy is on 10×10×1. The DFT code's search for lower electronic states ran on each final structure, and included magnetic ones. HSE06, PBEsol and LDA repeated the highest points as single points on r²SCAN's structures, at 300, 300 and 300 eV. The structures were scaled by 0.995 for PBEsol and 0.984 for LDA, which brings the pure host to that functional's own volume. HSE06 took the coarser mesh, and its energies add r²SCAN's change from that to the finer one. There is no spin–orbit coupling, and no vibration or temperature. Neighbours are listed out to 3.46 Å, or to 1.22 times the nearest one's distance if that is more.", "known_errors": "The energy of slip hasn't been checked against measurements. Cells half as long again moved six curves' tops by 0.3% on average. A search on a wider grid, with about four times the points, found no lower unbroken path for any of 20 curves drawn at random.", "doubts": ["Some of these results are doubtful; see the notes after them."], "geometry_r2SCAN": {"vector_in_the_printed_cells_ang": [0.0, 4.635, 0.0], "its_length_ang": 4.635, "gap_between_the_atomic_planes_ang": 1.639}, "straight_path": {"highest_energy_mJ_per_m2": {"r2SCAN": 1240, "HSE06": 1312, "PBEsol": 1002, "LDA": 1049}, "agreement": "The methods agree on the sign. They span 310, or 27% of their mean size.", "its_share_of_the_vector": 0.5, "steepest_slope_r2SCAN_GPa": 9.73, "curve_r2SCAN": {"share_of_the_vector": [0.062, 0.125, 0.188, 0.25, 0.312, 0.375, 0.438, 0.5], "energy_mJ_per_m2": [24.4, 102, 235, 424, 668, 945, 1158, 1240], "restoring_stress_GPa": [1.78, 3.62, 5.54, 7.5, 9.18, 9.24, 5.3, 0.0], "expansion_along_the_normal_ang": [0.0, -0.02, -0.03, -0.04, -0.04, -0.02, 0.11, 0.16], "gap_on_the_mesh_eV": [0.87, 0.68, 0.48, 0.28, 0.11, 0.0, 0.0, 0.0], "shortest_distance_across_the_plane_ang": ["Sb–In 2.84", "Sb–In 2.86", "Sb–In 2.89", "Sb–In 2.95", "Sb–In 3.02", "Sb–In 3.13", "Sb–In 3.32", "Sb–In 3.50"]}, "at_the_highest_point_r2SCAN": {"on_the_coarser_mesh_mJ_per_m2": 1250, "nearest_inequivalent_atoms": [{"element": "Sb", "height_ang": -4.1, "neighbours_ang": "2 In at 2.839, 2 In at 2.863", "bader_charge_e": -0.51}, {"element": "In", "height_ang": -2.42, "neighbours_ang": "2 Sb at 2.863, 2 Sb at 2.936", "bader_charge_e": 0.48}, {"element": "Sb", "height_ang": -0.62, "neighbours_ang": "2 In at 2.936, 4 In at 3.504", "bader_charge_e": -0.49}, {"element": "In", "height_ang": 0.62, "neighbours_ang": "2 Sb at 3.004, 4 Sb at 3.504", "bader_charge_e": 0.46}, {"element": "Sb", "height_ang": 2.53, "neighbours_ang": "2 In at 2.862, 2 In at 3.004", "bader_charge_e": -0.44}, {"element": "In", "height_ang": 4.21, "neighbours_ang": "2 Sb at 2.850, 2 Sb at 2.862", "bader_charge_e": 0.47}], "cell_ang": [[4.635, 0.0, 0.0], [0.0, 4.635, 0.0], [-2.318, 0.0, 23.106]], "atoms_ang": ["In 2.318 2.318 0.742", "Sb 2.318 0.000 2.385", "In 0.000 0.000 4.028", "Sb 0.000 2.318 5.667", "In 2.318 2.318 7.348", "Sb 2.318 0.000 9.151", "In 0.000 2.318 10.389", "Sb 0.000 0.000 12.301", "In 2.318 0.000 13.980", "Sb 2.318 2.318 15.638", "In 0.000 2.318 17.278", "Sb 0.000 0.000 18.926", "In 2.318 0.000 20.565", "Sb 2.318 2.318 22.208"]}}, "perfect_crystal_r2SCAN": {"space_group": "F-43m (216)", "unstrained_cell_to_which_the_indices_refer": {"a_ang": 6.555, "b_ang": 6.555, "c_ang": 6.555, "alpha": 90.0, "beta": 90.0, "gamma": 90.0}, "bulk_modulus_at_fixed_shape_and_sites_GPa": 43, "unstrained_gap_eV": 0.03, "atoms": [{"element": "In", "neighbours_ang": "4 Sb at 2.839", "bader_charge_e": 0.54}, {"element": "Sb", "neighbours_ang": "4 In at 2.839", "bader_charge_e": -0.54}]}, "notes_on_the_results": {"doubts": ["In HSE06 the DFT code warned of gap_may_close. That is a numerical caution on a cell with little or no gap, and not a finding."]}, "run_times": ["r²SCAN relaxation of the perfect crystal, in the DFT code (2 atoms): 9 s on 8 vCPUs (AMD EPYC).", "a search of paths of slip on the learned potential PET-MAD (8 atoms): 29 s on 16 vCPUs (Intel Xeon).", "r²SCAN single points of the perfect crystal, in the DFT code (14 atoms): 81 s on 8 vCPUs (AMD EPYC).", "r²SCAN relaxations and single points along a slip, in the DFT code, 2 runs (14 atoms): 91 to 565 s each on 16 vCPUs (AMD EPYC, Intel Xeon).", "HSE06 single points on r²SCAN's structures, in the DFT code (14 atoms): 299 s on 16 vCPUs (AMD EPYC 9755).", "PBEsol search for the perfect crystal's volume, in the DFT code (2 atoms): 16 s on 8 vCPUs (Intel Xeon).", "PBEsol single points on r²SCAN's structures, in the DFT code (14 atoms): 51 s on 16 vCPUs (Intel Xeon).", "LDA search for the perfect crystal's volume, in the DFT code (2 atoms): 14 s on 8 vCPUs (Intel Xeon).", "LDA single points on r²SCAN's structures, in the DFT code (14 atoms): 55 s on 16 vCPUs (AMD EPYC)."]}